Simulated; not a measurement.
{"series": "OH replaced by X (5.0 per nm², or 3/2 for each (1×1) cell of the unreconstructed face (a tetragonal cell, with twice the cubic one's area)), on a rearranged form of hydroxylated tetragonal SrTiO₃(001), SrO-ended, with OH that bridge two Sr and lattice OH", "what_changes": "the halogen X", "about": "These values are gathered from the members' own records, and the series may have further members that aren't given here. A pair of members is compared in the methods that have both. The methods disagree on it if two put it in opposite orders, each by more than any stated margin, and it's otherwise too close to tell if one is within that margin. Signs are counted likewise. A percentage is null where the mean size is within the margin. Agreement between methods doesn't show that they're right.", "quantities": [{"quantity": "the mean energy of OH(surface) + HX(g) → X(surface) + H₂O(g), in eV", "methods_and_checks": ["r²SCAN+rVV10, on the lowest structures that a search on learned potentials and DFT's relaxations found. A mean or a change counts from the starting surface. RPBE, rev-vdW-DF2 and HSE06 are single points on the r²SCAN+rVV10 structures and lattice, and of those only rev-vdW-DF2 has dispersion. The cell keeps the untreated lattice, so a modified layer can be strained. Energies have no zero-point, thermal or spin–orbit terms, and none is a barrier. These values haven't been checked against measurements. The starting surface is a rearranged form, which a search with nothing added found below the surface as it was first made."], "members": [{"member": "F", "note": "The added atoms lie on the surface, and break none of its back bonds.", "r²SCAN+rVV10": -0.67, "RPBE": -0.76, "rev-vdW-DF2": -0.64, "HSE06": -0.69}, {"member": "Cl", "note": "Back bonds broken in the cell, besides those of the atoms that were exchanged: 5 (1 of them to the starting surface's bridging OH, NHₓ or F). Added atoms that lie beneath a neighbour: 1. Atoms other than H, N, O, S and halogens that lie over 1.2 Å from the starting places that they best match: 1 Sr (up to 2.2 Å; 1 lifted by over 1.5 Å, and at most 1.9). New bonds among the surface's own atoms: 2 Sr–O. These changes count from the rearranged start. Of the back bonds of the surface as it was first made it breaks fewer (4), so some may only undo that rearrangement. New bonds to the starting surface's terminal groups aren't counted, though those can take part. Formed, and still on the surface: 1 H₂O (1 bonded to an atom of the surface).", "r²SCAN+rVV10": -0.78, "RPBE": -0.85, "rev-vdW-DF2": -0.73, "HSE06": -0.82}, {"member": "Br", "note": "Back bonds broken in the cell, besides those of the atoms that were exchanged: 4 (1 of them to the starting surface's bridging OH, NHₓ or F). Added atoms that lie beneath a neighbour: 0. Atoms other than H, N, O, S and halogens that lie over 1.2 Å from the starting places that they best match: 1 Sr (up to 2.0 Å; 1 lifted by over 1.5 Å, and at most 1.7). New bonds among the surface's own atoms: 1 Sr–O. These changes count from the rearranged start. Of the back bonds of the surface as it was first made it breaks fewer (3), so some may only undo that rearrangement. New bonds to the starting surface's terminal groups aren't counted, though those can take part. Formed, and still on the surface: 1 H₂O (1 bonded to an atom of the surface).", "r²SCAN+rVV10": -0.86, "RPBE": -0.85, "rev-vdW-DF2": -0.78, "HSE06": -0.87}], "agreement": {"margin": 0.03, "all methods": {"on_each_member's_sign": {"agree": 3, "disagree": 0}, "on_each_pair's_order": {"agree": 2, "disagree": 0, "too_close_to_tell": 1}}, "RPBE against r²SCAN+rVV10": {"on_each_member's_sign": {"agree": 3, "disagree": 0}, "on_each_pair's_order": {"agree": 2, "disagree": 0, "too_close_to_tell": 1}, "mean_difference": -0.05, "mean_absolute_difference_as_percent_of_the_mean_size": 7.4, "mean_absolute_difference_in_changes_between_members_as_percent_of_their_mean_size": 52.6}, "rev-vdW-DF2 against r²SCAN+rVV10": {"on_each_member's_sign": {"agree": 3, "disagree": 0}, "on_each_pair's_order": {"agree": 3, "disagree": 0}, "mean_difference": 0.0533, "mean_absolute_difference_as_percent_of_the_mean_size": 6.9, "mean_absolute_difference_in_changes_between_members_as_percent_of_their_mean_size": 26.3}, "HSE06 against r²SCAN+rVV10": {"on_each_member's_sign": {"agree": 3, "disagree": 0}, "on_each_pair's_order": {"agree": 3, "disagree": 0}, "mean_difference": -0.0233, "mean_absolute_difference_as_percent_of_the_mean_size": 3.0, "mean_absolute_difference_in_changes_between_members_as_percent_of_their_mean_size": 15.8}}}, {"quantity": "the rise of the vacuum level over the slab's inside, in eV", "methods_and_checks": [{"for": ["F"], "about": "r²SCAN+rVV10, on the lowest structures that a search on learned potentials and DFT's relaxations found. A mean or a change counts from the starting surface. RPBE, rev-vdW-DF2 and HSE06 are single points on the r²SCAN+rVV10 structures and lattice, and of those only rev-vdW-DF2 has dispersion. The cell keeps the untreated lattice, so a modified layer can be strained. Energies have no zero-point, thermal or spin–orbit terms, and none is a barrier. These values haven't been checked against measurements. The starting surface is a rearranged form, which a search with nothing added found below the surface as it was first made."}, {"for": ["Cl", "Br"], "about": "r²SCAN+rVV10, on the lowest structures that a search on learned potentials and DFT's relaxations found. A mean or a change counts from the starting surface. RPBE, rev-vdW-DF2 and HSE06 are single points on the r²SCAN+rVV10 structures and lattice, and of those only rev-vdW-DF2 has dispersion. The cell keeps the untreated lattice, so a modified layer can be strained. Energies have no zero-point, thermal or spin–orbit terms, and none is a barrier. These values haven't been checked against measurements. The starting surface is a rearranged form, which a search with nothing added found below the surface as it was first made. A rebuilt layer's shift of levels depends on the structure that its search ended in, which all the methods share. In 76 such layers a second search moved it by a mean 22% (0.24 eV) in r²SCAN+rVV10, and by up to 2 eV, with a change of sign. It moved 78 plain overlayers' shifts by a mean 4%, and seven of those by 0.05 to 0.5 eV."}], "members": [{"member": "F", "r²SCAN+rVV10": 1.34, "RPBE": 1.28, "rev-vdW-DF2": 1.32, "HSE06": 1.37}, {"member": "Cl", "r²SCAN+rVV10": 1.75, "RPBE": 1.7, "rev-vdW-DF2": 1.69, "HSE06": 1.77}, {"member": "Br", "r²SCAN+rVV10": 2.3, "RPBE": 2.21, "rev-vdW-DF2": 2.19, "HSE06": 2.32}], "agreement": {"margin": 0.03, "all methods": {"on_each_member's_sign": {"agree": 3, "disagree": 0}, "on_each_pair's_order": {"agree": 3, "disagree": 0}}, "RPBE against r²SCAN+rVV10": {"on_each_member's_sign": {"agree": 3, "disagree": 0}, "on_each_pair's_order": {"agree": 3, "disagree": 0}, "mean_difference": -0.0667, "mean_absolute_difference_as_percent_of_the_mean_size": 3.7, "mean_absolute_difference_in_changes_between_members_as_percent_of_their_mean_size": 4.2}, "rev-vdW-DF2 against r²SCAN+rVV10": {"on_each_member's_sign": {"agree": 3, "disagree": 0}, "on_each_pair's_order": {"agree": 3, "disagree": 0}, "mean_difference": -0.0633, "mean_absolute_difference_as_percent_of_the_mean_size": 3.5, "mean_absolute_difference_in_changes_between_members_as_percent_of_their_mean_size": 9.4}, "HSE06 against r²SCAN+rVV10": {"on_each_member's_sign": {"agree": 3, "disagree": 0}, "on_each_pair's_order": {"agree": 3, "disagree": 0}, "mean_difference": 0.0233, "mean_absolute_difference_as_percent_of_the_mean_size": 1.3, "mean_absolute_difference_in_changes_between_members_as_percent_of_their_mean_size": 1.0}}}, {"quantity": "the energy to take off SrX₂(g), in eV", "methods_and_checks": ["r²SCAN+rVV10. Each value is one local removal from the lowest structure that a search found, with ligands from within 5 Å. What stays behind was only relaxed, so a value is an upper bound, and can jump by several eV between members with the atom that was within reach and how well its hole heals. All the methods share those structures, so their agreement doesn't make such a jump a trend in etching. None has been checked against a measurement. RPBE, rev-vdW-DF2 and HSE06 are single points on the r²SCAN+rVV10 structures and lattice, and of those only rev-vdW-DF2 has dispersion. The cell keeps the untreated lattice, so a modified layer can be strained. Energies have no zero-point, thermal or spin–orbit terms, and none is a barrier."], "members": [{"member": "F", "note": "Bonds cut: 3 Sr–O and 4 Sr–F. It had 2 of its 2 ligands, but by the net change it left 1 of those behind, and took 1 from other atoms.", "r²SCAN+rVV10": 4.31, "RPBE": 2.67, "rev-vdW-DF2": 3.83, "HSE06": 3.51}, {"member": "Cl", "note": "Bonds cut: 4 Sr–Cl and 1 Sr–O. It had 2 of its 2 ligands already.", "r²SCAN+rVV10": 3.95, "RPBE": 2.57, "rev-vdW-DF2": 3.67, "HSE06": 3.18}, {"member": "Br", "note": "Bonds cut: 4 Sr–Br and 2 Sr–O. It had 2 of its 2 ligands already.", "r²SCAN+rVV10": 3.9, "RPBE": 2.24, "rev-vdW-DF2": 3.59, "HSE06": 2.97}], "agreement": {"margin": 0.03, "all methods": {"on_each_member's_sign": {"agree": 3, "disagree": 0}, "on_each_pair's_order": {"agree": 3, "disagree": 0}}, "RPBE against r²SCAN+rVV10": {"on_each_member's_sign": {"agree": 3, "disagree": 0}, "on_each_pair's_order": {"agree": 3, "disagree": 0}, "mean_difference": -1.56, "mean_absolute_difference_as_percent_of_the_mean_size": 38.5, "mean_absolute_difference_in_changes_between_members_as_percent_of_their_mean_size": 68.3}, "rev-vdW-DF2 against r²SCAN+rVV10": {"on_each_member's_sign": {"agree": 3, "disagree": 0}, "on_each_pair's_order": {"agree": 3, "disagree": 0}, "mean_difference": -0.357, "mean_absolute_difference_as_percent_of_the_mean_size": 8.8, "mean_absolute_difference_in_changes_between_members_as_percent_of_their_mean_size": 48.8}, "HSE06 against r²SCAN+rVV10": {"on_each_member's_sign": {"agree": 3, "disagree": 0}, "on_each_pair's_order": {"agree": 3, "disagree": 0}, "mean_difference": -0.833, "mean_absolute_difference_as_percent_of_the_mean_size": 20.6, "mean_absolute_difference_in_changes_between_members_as_percent_of_their_mean_size": 39.0}}}]}